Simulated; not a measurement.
{"material": "C2/m TaSb₂(001) on Pm-3m SrTiO₃(100)", "family": "metals on semiconductors and insulators", "design": {"substrate": "SrTiO3", "film": "TaSb2", "fit": 1}, "method": "One abrupt interface between two stoichiometric slabs in vacuum, at 0 K, with the film strained to the substrate. Indices are on the axes of each space group's standard setting. Each crystal was relaxed beforehand in r²SCAN+rVV10 in VASP. The learned potential PET-MAD ranked its faces and endings, and with D3 chose the arrangement, and but for magnetic metals and some other magnets set the film's thinning and inner displacements and each slab's far face, which DFT holds as they are. r²SCAN+rVV10 in our DFT code (PAW, 480 eV, dipole correction) relaxed up to 6 Å on each side of the interface, and the same atoms of each slab alone, for up to three pairs of endings. The values are those of the pair with the highest work of separation less the cost of its two cuts, which is the potential's less what the bare slabs gain in DFT. Band edges are those of the unstrained bulk crystals in HSE06, plus any spin–orbit shift from r²SCAN in VASP, lined up by the atoms' potentials in each slab's middle, and followed to the interface along any field there.", "check_against_measurements": {"summary": "The barriers were compared with published measurements on 249 pairs, whatever face was measured and with a pair's two barriers related by its measured gap, and were 0.45 eV off for electrons and 0.53 for holes (root mean square), with the largest misses on wide gaps. Their differences between two substrates under one metal beat predicting none, though for electrons only narrowly without the gaps of over 5 eV, but those between two metals on one substrate didn't: they were 0.44 eV off against 0.38, though 70% of those measured at 0.2 eV or more had the right sign. The works were compared with those of 62 pairs, mostly from liquid drops on ceramics or glass and then raised by 28% (the median by which the solid metals' calculated surface energies exceed their liquids' measured surface tensions), and were 0.76 J/m² too high on average, most of all on nitrides, SiC and diamond, and their differences were worse than predicting none (1.04 against 0.54 J/m²). The dipole is unchecked. Where two metals' barriers were calculated to differ by 0.65 eV or more, the measured difference was typically a third of that, so a ranking of metals is the calculation's, and may not hold in real contacts. The 25 electron barriers that were calculated at 0.6 eV or less, with 1.5 eV or more for holes, were 0.5 eV too low on average. About a fifth of the library was added after this comparison: most of its magnets, ordered alloys and semimetals, every crystal of over 24 atoms, and those with Pr, Nd or a noble gas. Eleven electron barriers with those metals, seven of them Cr's, were then 0.77 eV off, or 0.43 without Cr on BN, which was 2.2 eV too low. Three more were stopped unfinished.", "properties": {"electron barrier": {"bar": "missed, with an error in a change of substrate of 0.63 eV, against a bar of 0.40 and 1.31 for predicting no change", "least_change_taken_as_resolved": "0.65 eV"}, "hole barrier": {"bar": "missed, with an error in a change of substrate of 0.80 eV, against a bar of 0.40 and 1.71 for predicting no change", "least_change_taken_as_resolved": "0.8 eV"}}, "failed": {"a barrier's change between two metals on one substrate": "an error of 0.44 eV, against a bar of 0.40 and 0.38 for predicting no change", "work of separation": "an error in a change of 1.04 J/m², against a bar of 0.45 and 0.54 for predicting no change"}}, "known_limit": "Against measurements of liquid metals on crystals with a gap, this method's works of separation did worse than predicting no change. They are those of ideal, clean faces, and can be many times the measured ones, above all on diamond, SiC and nitrides.", "warnings": ["Nothing tests how far the two crystals would react in time, or whether this interface could be grown. Other faces, endings or oxygen contents can give very different values."], "caution": "Some of these results are doubtful; see the notes after them.", "substrate": {"formula": "SrTiO3", "space_group": "Pm-3m", "lattice_lengths_A": [3.902, 3.902, 3.902], "face": "(100)", "cells_in_the_ending": 1, "outer_planes_before_relaxing": "TiO₂, SrO at 2.0 Å", "on_the_relaxed_bare_face": "each element's outermost atom lies at a depth of 0.0 Å for O, 0.1 Å for Ti and 1.8 Å for Sr", "hse06_gap_eV": 3.34, "r2scan_rvv10_gap_without_spin_orbit_coupling_eV": 2.27, "spin_orbit_coupling_included": true, "bare_ionisation_energy_eV": 7.14, "bare_electron_affinity_eV": 3.81}, "film": {"formula": "TaSb2", "space_group": "C2/m", "lattice_lengths_A": [10.245, 3.672, 8.328], "face": "(001)", "cells_in_the_ending": 1, "outer_planes_before_relaxing": "Ta, Sb at 0.6 Å, Sb at 2.2 Å, Ta at 2.7 Å", "on_the_relaxed_bare_face": "each element's outermost atom lies at a depth of 0.0 Å for Sb and 0.1 Å for Ta", "note": "The lattice lengths are the unstrained crystal's, and the bare levels the strained film's.", "bare_work_function_eV": 3.93}, "fit": "5 cells of TaSb₂(001) on 6 of SrTiO₃(100), with [110] along [011], in 91.4 Å² and 210 atoms; the film is strained by +2.2% and −5.0% in the plane and +1.2% along its normal", "values": {"electron_barrier_eV": 0.12, "hole_barrier_eV": 3.21, "work_of_separation_J_per_m2": 2.08, "shortest_distance_across_A": 2.05, "interface_dipole_eV": -0.0}, "standard_errors": {"electron_barrier_eV": 0.2, "hole_barrier_eV": 0.2, "interface_dipole_eV": 0.2}, "definitions": {"electron_barrier_eV": "The substrate's conduction edge less the Fermi level.", "hole_barrier_eV": "The Fermi level less the substrate's valence edge.", "work_of_separation_J_per_m2": "The energy to part the interface into two relaxed slabs, with the film still strained.", "shortest_distance_across_A": "The shortest distance between an atom of the substrate and one of the film.", "interface_dipole_eV": "How far joining raises the film's levels against the substrate's, from where a common vacuum level puts them.", "standard_errors": "Rough allowances for tied endings, a field in a slab, charge in r²SCAN's bands or a semimetal's gap on the k-mesh. They aren't statistical, and leave out the method's own error."}, "search": ["the learned potential PET-MAD, with D3's dispersion, relaxed 48 placings of 6 pairs of endings, and has a work of separation of 2.31 J/m² for this one", "SrTiO₃ ends, before relaxing and in one cell of its face, in TiO₂, SrO at 2.0 Å", "TaSb₂ ends, before relaxing and in one cell of its face, in Ta, Sb at 0.6 Å, Sb at 2.2 Å, Ta at 2.7 Å"], "other_endings": ["in the same DFT with SrTiO₃ ending in SrO, TiO₂ at 2.0 Å, which ranks 0.74 J/m² behind: electron barrier 0.06 eV, hole barrier 3.27 eV, dipole +2.61 eV and work of separation 1.35 J/m², with a bare ionisation energy of 4.59 eV for SrTiO₃ and Ta–O nearest across (its joined cell's furthest atom, of O, moved 1.12 Å; less sure, for charge in r²SCAN's own bands, states deep in a bare slab's gap and the start of a reaction or of mixing)"], "bonding": "shortest distance across 2.05 Å (Ta–O, the film's atom first); contacts within 1.17 times their covalent radii and 0.7 Å of both atoms' shortest: Ta–O 10.9 per nm² at 2.05–2.26 Å, Ta–Ti 3.3 per nm² at 2.60–2.72 Å, Sb–Ti 5.5 per nm² at 2.82–3.48 Å", "structure": {"cell_A": [[3.902, 3.902, 0.0], [-11.706, 11.706, 0.0], [0.0, 0.0, 46.08]], "symbols": "Sr O Ti O O Sr O Ti O O Sr O Ti O O Sr O Ti O O Sr O Ti O O Sr O Ti O O Sr O Ti O O Sr O Ti O O Sr O Ti O O Sr O Ti O O Sr O Ti O O Sr O Ti O O Sr O Ti O O Sr O Ti O O Sr O Ti O O Sr O Ti O O Sr O Ti O O Sr O Ti O O Sr O Ti O O Sr O Ti O O Sr O Ti O O Sr O Ti O O Sr O Ti O O Sr O Ti O O Sr O Ti O O Sr O Ti O O Sr O Ti O O Sr O Ti O O Sr O Ti O O Sr O Ti O O Sb Sb Ta Sb Sb Ta Sb Sb Ta Sb Sb Ta Sb Sb Ta Sb Sb Ta Sb Sb Ta Sb Sb Ta Sb Sb Ta Sb Sb Ta Sb Sb Ta Sb Sb Ta Sb Sb Ta Sb Sb Ta Sb Sb Ta Sb Sb Ta Sb Sb Ta Sb Sb Ta Sb Sb Ta Sb Sb Ta", "substrate_atoms": 150, "positions_from_the_learned_potential_A": [[-7.8, 7.81, 7.04], [-5.86, 9.75, 6.83], [-5.85, 9.76, 8.73], [-7.81, 9.75, 8.78], [-5.85, 7.8, 8.78], [-7.8, 7.8, 10.78], [-5.85, 9.75, 10.74], [-5.85, 9.76, 12.68], [-7.8, 9.76, 12.68], [-5.85, 7.8, 12.68], [-7.8, 7.8, 14.63], [-5.85, 9.76, 14.63], [-5.85, 9.76, 16.58], [-7.8, 9.76, 16.58], [-5.85, 7.8, 16.58], [-7.8, 7.8, 18.53], [-5.85, 9.76, 18.53], [-5.89, 9.74, 20.43], [-7.82, 9.75, 20.48], [-5.88, 7.81, 20.46], [-3.98, 11.69, 22.43], [-6.05, 9.7, 22.55], [-5.86, 9.62, 24.42], [-7.88, 9.32, 24.61], [-5.64, 7.65, 24.63], [-7.8, 11.71, 7.04], [-5.86, 13.65, 6.83], [-9.75, 9.76, 8.73], [-7.81, 13.65, 8.78], [-5.85, 11.7, 8.78], [-7.8, 11.71, 10.78], [-5.85, 13.66, 10.74], [-5.85, 13.66, 12.68], [-7.8, 13.66, 12.68], [-5.85, 11.71, 12.68], [-7.8, 11.71, 14.63], [-5.85, 13.66, 14.63], [-5.85, 13.66, 16.58], [-7.8, 13.66, 16.58], [-5.85, 11.71, 16.58], [-7.8, 11.71, 18.53], [-5.85, 13.66, 18.53], [-5.86, 13.63, 20.48], [-7.8, 13.67, 20.48], [-5.86, 11.67, 20.49], [-7.79, 11.68, 22.38], [-5.9, 13.49, 22.46], [-5.91, 13.7, 24.42], [-7.86, 13.7, 24.61], [-5.92, 11.61, 24.69], [-3.9, 3.9, 7.04], [-1.95, 5.85, 6.83], [-1.95, 5.85, 8.73], [-3.9, 5.85, 8.78], [-1.95, 3.9, 8.78], [-3.9, 3.9, 10.78], [-1.95, 5.85, 10.74], [-1.95, 5.85, 12.68], [-3.9, 5.85, 12.68], [-1.95, 3.9, 12.68], [-3.9, 3.9, 14.63], [-1.95, 5.85, 14.63], [-1.95, 5.85, 16.58], [-3.9, 5.85, 16.58], [-1.95, 3.9, 16.58], [-3.9, 3.9, 18.53], [-1.95, 5.85, 18.53], [-1.98, 5.85, 20.44], [-3.91, 5.84, 20.38], [-1.9, 3.9, 20.42], [-3.91, 3.95, 22.27], [-2.19, 5.65, 22.41], [-1.66, 5.94, 24.19], [-4.3, 5.55, 25.29], [-2.08, 4.08, 24.76], [-3.9, 7.81, 7.04], [-1.95, 9.75, 6.83], [-5.85, 5.85, 8.73], [-3.9, 9.75, 8.78], [-1.95, 7.8, 8.78], [-3.9, 7.8, 10.78], [-1.95, 9.75, 10.74], [-1.95, 9.76, 12.68], [-3.9, 9.76, 12.68], [-1.95, 7.8, 12.68], [-3.9, 7.8, 14.63], [-1.95, 9.76, 14.63], [-1.95, 9.76, 16.58], [-3.9, 9.76, 16.58], [-1.95, 7.8, 16.58], [-3.9, 7.8, 18.53], [-1.95, 9.76, 18.53], [-5.87, 5.87, 20.44], [-3.92, 9.74, 20.59], [-1.96, 7.8, 20.54], [-3.96, 7.79, 22.34], [-5.66, 5.97, 22.43], [-2.12, 9.58, 24.27], [-3.95, 9.77, 24.18], [-2.08, 7.73, 24.01], [-11.7, 11.71, 7.04], [-9.76, 13.65, 6.83], [1.95, 1.95, 8.73], [-0.0, 1.95, 8.78], [-9.76, 11.7, 8.78], [-11.7, 11.71, 10.78], [-9.76, 13.66, 10.74], [1.95, 1.95, 12.68], [0.0, 1.95, 12.68], [-9.76, 11.71, 12.68], [0.0, 0.0, 14.63], [1.95, 1.95, 14.63], [1.95, 1.95, 16.58], [0.0, 1.95, 16.58], [-9.76, 11.71, 16.58], [0.0, 0.0, 18.53], [1.95, 1.95, 18.53], [-9.74, 13.66, 20.43], [0.03, 1.94, 20.44], [-9.74, 11.71, 20.59], [-7.8, 15.57, 22.32], [1.98, 2.17, 22.44], [-9.78, 13.53, 24.31], [0.09, 2.36, 24.68], [-9.8, 11.72, 24.08], [0.0, 3.9, 7.04], [1.95, 5.85, 6.83], [-1.95, 1.95, 8.73], [-0.0, 5.85, 8.78], [1.95, 3.9, 8.78], [0.0, 3.9, 10.78], [1.95, 5.85, 10.74], [1.95, 5.85, 12.68], [0.0, 5.85, 12.68], [1.95, 3.9, 12.68], [0.0, 3.9, 14.63], [1.95, 5.85, 14.63], [1.95, 5.85, 16.58], [0.0, 5.85, 16.58], [1.95, 3.9, 16.58], [0.0, 3.9, 18.53], [1.95, 5.85, 18.53], [-1.91, 1.98, 20.4], [0.03, 5.89, 20.59], [1.96, 3.94, 20.48], [0.13, 3.94, 22.34], [-1.63, 2.07, 22.53], [-1.88, 2.13, 24.33], [0.09, 5.98, 23.9], [1.85, 4.16, 24.61], [-0.27, 5.52, 39.25], [-0.81, 8.34, 38.6], [0.3, 6.65, 36.58], [-2.28, 5.4, 36.03], [-0.96, 8.03, 34.38], [-0.41, 5.24, 33.8], [-2.39, 5.2, 31.78], [0.28, 6.61, 31.33], [-1.69, 6.53, 29.28], [-4.27, 5.31, 28.87], [0.01, 6.22, 26.98], [-2.75, 5.09, 26.53], [-3.4, 7.08, 39.25], [-3.93, 9.9, 38.6], [-2.82, 8.21, 36.58], [-5.4, 6.96, 36.03], [-4.08, 9.59, 34.38], [-3.54, 6.8, 33.8], [-5.51, 6.76, 31.78], [-2.84, 8.17, 31.33], [-4.77, 8.13, 29.32], [-3.46, 10.81, 28.67], [-2.83, 8.03, 27.12], [-5.31, 6.88, 26.61], [-6.52, 8.64, 39.25], [-7.05, 11.46, 38.6], [-5.95, 9.77, 36.58], [-4.62, 12.43, 36.03], [-7.2, 11.15, 34.38], [-6.66, 8.37, 33.8], [-4.73, 12.22, 31.78], [-5.96, 9.73, 31.33], [-7.99, 9.66, 29.29], [-6.63, 12.32, 28.7], [-6.02, 9.6, 27.26], [-4.73, 12.19, 26.32], [-9.64, 10.2, 39.25], [-10.17, 13.02, 38.6], [-9.07, 11.33, 36.58], [-7.74, 13.99, 36.03], [-10.32, 12.71, 34.38], [-9.78, 9.93, 33.8], [-7.86, 13.78, 31.78], [-9.08, 11.29, 31.33], [-11.05, 11.22, 29.33], [1.95, 2.19, 28.84], [-9.23, 11.08, 27.04], [-7.99, 13.77, 26.66], [2.85, 3.96, 39.25], [-1.59, 2.88, 38.6], [-0.48, 1.18, 36.58], [0.84, 3.84, 36.03], [-1.74, 2.56, 34.38], [2.71, 3.68, 33.8], [0.73, 3.64, 31.78], [-0.5, 1.15, 31.33], [1.34, 4.93, 29.3], [-1.21, 3.67, 28.59], [-0.56, 0.94, 27.24], [0.96, 3.44, 26.36]], "relaxed_positions_A": [[-7.8, 7.81, 7.04], [-5.86, 9.75, 6.83], [-5.85, 9.76, 8.73], [-7.81, 9.75, 8.78], [-5.85, 7.8, 8.78], [-7.8, 7.8, 10.78], [-5.85, 9.75, 10.74], [-5.85, 9.76, 12.68], [-7.8, 9.76, 12.68], [-5.85, 7.8, 12.68], [-7.8, 7.8, 14.63], [-5.85, 9.76, 14.63], [-5.85, 9.76, 16.58], [-7.8, 9.76, 16.58], [-5.85, 7.8, 16.58], [-7.8, 7.8, 18.53], [-5.85, 9.76, 18.53], [-5.87, 9.74, 20.43], [-7.81, 9.77, 20.54], [-5.91, 7.81, 20.43], [-3.97, 11.68, 22.35], [-5.84, 9.67, 22.54], [-5.84, 9.57, 24.42], [-7.79, 9.27, 24.46], [-5.36, 7.74, 24.58], [-7.8, 11.71, 7.04], [-5.86, 13.65, 6.83], [-9.75, 9.76, 8.73], [-7.81, 13.65, 8.78], [-5.85, 11.7, 8.78], [-7.8, 11.71, 10.78], [-5.85, 13.66, 10.74], [-5.85, 13.66, 12.68], [-7.8, 13.66, 12.68], [-5.85, 11.71, 12.68], [-7.8, 11.71, 14.63], [-5.85, 13.66, 14.63], [-5.85, 13.66, 16.58], [-7.8, 13.66, 16.58], [-5.85, 11.71, 16.58], [-7.8, 11.71, 18.53], [-5.85, 13.66, 18.53], [-5.86, 13.64, 20.5], [-7.81, 13.66, 20.49], [-5.85, 11.68, 20.48], [-7.76, 11.65, 22.4], [-5.91, 13.5, 22.47], [-5.89, 13.64, 24.45], [-7.86, 13.7, 24.58], [-6.01, 11.62, 24.57], [-3.9, 3.9, 7.04], [-1.95, 5.85, 6.83], [-1.95, 5.85, 8.73], [-3.9, 5.85, 8.78], [-1.95, 3.9, 8.78], [-3.9, 3.9, 10.78], [-1.95, 5.85, 10.74], [-1.95, 5.85, 12.68], [-3.9, 5.85, 12.68], [-1.95, 3.9, 12.68], [-3.9, 3.9, 14.63], [-1.95, 5.85, 14.63], [-1.95, 5.85, 16.58], [-3.9, 5.85, 16.58], [-1.95, 3.9, 16.58], [-3.9, 3.9, 18.53], [-1.95, 5.85, 18.53], [-1.95, 5.85, 20.46], [-3.93, 5.87, 20.4], [-1.94, 3.9, 20.44], [-3.92, 3.99, 22.27], [-2.21, 5.71, 22.41], [-1.72, 6.03, 24.21], [-4.26, 5.5, 25.27], [-2.06, 4.11, 24.64], [-3.9, 7.81, 7.04], [-1.95, 9.75, 6.83], [-5.85, 5.85, 8.73], [-3.9, 9.75, 8.78], [-1.95, 7.8, 8.78], [-3.9, 7.8, 10.78], [-1.95, 9.75, 10.74], [-1.95, 9.76, 12.68], [-3.9, 9.76, 12.68], [-1.95, 7.8, 12.68], [-3.9, 7.8, 14.63], [-1.95, 9.76, 14.63], [-1.95, 9.76, 16.58], [-3.9, 9.76, 16.58], [-1.95, 7.8, 16.58], [-3.9, 7.8, 18.53], [-1.95, 9.76, 18.53], [-5.87, 5.86, 20.44], [-3.92, 9.72, 20.51], [-1.95, 7.81, 20.53], [-3.97, 7.76, 22.27], [-5.81, 6.02, 22.46], [-2.13, 9.66, 24.36], [-3.94, 10.27, 24.64], [-2.24, 7.81, 24.05], [-11.7, 11.71, 7.04], [-9.76, 13.65, 6.83], [1.95, 1.95, 8.73], [-0.0, 1.95, 8.78], [-9.76, 11.7, 8.78], [-11.7, 11.71, 10.78], [-9.76, 13.66, 10.74], [1.95, 1.95, 12.68], [0.0, 1.95, 12.68], [-9.76, 11.71, 12.68], [0.0, 0.0, 14.63], [1.95, 1.95, 14.63], [1.95, 1.95, 16.58], [0.0, 1.95, 16.58], [-9.76, 11.71, 16.58], [0.0, 0.0, 18.53], [1.95, 1.95, 18.53], [-9.75, 13.66, 20.45], [0.02, 1.95, 20.45], [-9.75, 11.71, 20.59], [-7.8, 15.55, 22.35], [1.97, 2.17, 22.46], [-9.79, 13.49, 24.31], [0.07, 2.33, 24.7], [-9.78, 11.7, 24.06], [0.0, 3.9, 7.04], [1.95, 5.85, 6.83], [-1.95, 1.95, 8.73], [-0.0, 5.85, 8.78], [1.95, 3.9, 8.78], [0.0, 3.9, 10.78], [1.95, 5.85, 10.74], [1.95, 5.85, 12.68], [0.0, 5.85, 12.68], [1.95, 3.9, 12.68], [0.0, 3.9, 14.63], [1.95, 5.85, 14.63], [1.95, 5.85, 16.58], [0.0, 5.85, 16.58], [1.95, 3.9, 16.58], [0.0, 3.9, 18.53], [1.95, 5.85, 18.53], [-1.91, 1.97, 20.43], [0.01, 5.87, 20.61], [1.96, 3.94, 20.48], [0.09, 3.95, 22.4], [-1.65, 2.04, 22.55], [-1.93, 2.14, 24.35], [0.05, 6.07, 23.9], [1.76, 4.17, 24.64], [-0.22, 5.43, 39.25], [-0.75, 8.25, 38.6], [0.35, 6.56, 36.57], [-2.22, 5.31, 36.03], [-0.9, 7.94, 34.38], [-0.36, 5.15, 33.8], [-2.34, 5.11, 31.77], [0.34, 6.52, 31.32], [-1.62, 6.49, 29.28], [-4.18, 5.27, 28.86], [0.07, 6.14, 26.96], [-2.68, 5.01, 26.49], [-3.34, 6.99, 39.25], [-3.87, 9.81, 38.6], [-2.77, 8.12, 36.57], [-5.35, 6.87, 36.03], [-4.02, 9.5, 34.38], [-3.48, 6.71, 33.8], [-5.46, 6.67, 31.77], [-2.78, 8.08, 31.32], [-4.72, 8.04, 29.31], [-3.41, 10.72, 28.66], [-2.77, 7.96, 27.14], [-5.24, 6.78, 26.62], [-6.46, 8.55, 39.25], [-7.0, 11.37, 38.6], [-5.89, 9.68, 36.57], [-4.57, 12.34, 36.03], [-7.14, 11.06, 34.38], [-6.6, 8.27, 33.8], [-4.68, 12.13, 31.77], [-5.9, 9.64, 31.32], [-7.93, 9.58, 29.27], [-6.52, 12.24, 28.58], [-6.01, 9.46, 27.23], [-4.58, 11.89, 26.07], [-9.58, 10.11, 39.25], [-10.12, 12.93, 38.6], [-9.01, 11.24, 36.57], [-7.69, 13.9, 36.03], [-10.27, 12.62, 34.38], [-9.72, 9.84, 33.8], [-7.8, 13.69, 31.77], [-9.02, 11.2, 31.32], [-11.0, 11.11, 29.31], [2.01, 2.11, 28.85], [-9.2, 10.96, 27.03], [-8.0, 13.74, 26.63], [2.9, 3.87, 39.25], [-1.53, 2.79, 38.6], [-0.43, 1.09, 36.57], [0.9, 3.75, 36.03], [-1.68, 2.47, 34.38], [2.77, 3.59, 33.8], [0.79, 3.55, 31.77], [-0.44, 1.06, 31.32], [1.4, 4.85, 29.3], [-1.15, 3.62, 28.58], [-0.52, 0.86, 27.27], [0.95, 3.4, 26.39]], "largest_force_eV_per_A": 0.044}, "notes_on_the_results": {"warnings": ["The Fermi level has reached r²SCAN's own conduction band, whose carriers hold it back, so the barriers are less sure. The edges are read just behind the relaxed atoms.", "TaSb₂ has few states at its Fermi level, which its faces, strain or doping can therefore move, and it's calculated without spin–orbit coupling.", "The crystals have begun to react or mix, and the values include that. These atoms have lost at least half of their shortest bonds to their own crystal, and are bonded to the other: 1 O of SrTiO₃ (from Ti to Ta)."]}, "run_times": ["structure search with the learned potential PET-MAD and D3 (210 atoms): 1,017 s on 16 vCPUs (AMD EPYC).", "r²SCAN+rVV10 potentials and edges of a bulk crystal in our DFT code (5 atoms): 4 s on 16 vCPUs (AMD EPYC).", "HSE06 band edges of a bulk crystal in our DFT code (5 atoms): 5 s on 16 vCPUs (Intel Xeon).", "r²SCAN+rVV10 relaxation of a slab in our DFT code, 5 runs (60 to 210 atoms): 152 to 2,970 s each on 16 vCPUs (AMD EPYC, Intel Xeon).", "r²SCAN+rVV10 single point of a slab in our DFT code, 4 runs (150 to 210 atoms): 85 to 1,131 s each on 60 vCPUs (AMD EPYC, Intel Xeon).", "r²SCAN+rVV10 single point of a slab in our DFT code (60 atoms): 196 s on 16 vCPUs (Intel Xeon)."]}